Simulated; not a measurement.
{"property": "local vibrational modes of a defect", "host": "4H-SiC", "formula": "SiC", "defect": "Sc on a site of Si paired with an interstitial C", "symbol": "Sc_Si–C_i", "charge": "0", "space_group_of_the_host": "P6_3mc", "series": ["Local modes of an interstitial C paired with another defect, in 4H-SiC", "Local modes of Sc_Si–C_i in 4H-SiC, by charge", "Local modes of Sc_Si–C_i(0) across hosts"], "method": "Every value is calculated by DFT, and not measured, in the plane-wave PAW program VASP 6.6.1, and is in the meta-GGA r²SCAN unless it's under another method's name. The cell has 96 sites, on the lattice of r²SCAN in our DFT code, with one mean-value k-point, a cutoff of 500 eV and the PAW files C_GW_new, Sc_sv_GW and Si. Each run began with a rough one in PBEsol. The form and spin that it starts from were the lowest at this charge in HSE06, in a search of many sites, shapes and spins in our DFT code, on an earlier build, in which this charge is stable for some Fermi levels. That leaves out states whose carrier spreads into the host's bands. Such a search misses a lower form in about 4% of cases. r²SCAN relaxed that start, and moved the light atom (C#1) by ±0.02 Å along three axes. The other force constants began as the perfect supercell's in r²SCAN, with guessed springs for new bonds. Those that a local mode needs were then calculated, by further moves along it, until at least 95% of it lay along calculated moves. That analysis is by our own code. To compare methods, the screened hybrid HSE06 and the GGAs PBEsol and RPBE were each set to relax the defect in that cell, and to move it there along the highest of those modes, up to three (only the highest of a degenerate set), allowing for a small change in their shape. All keep that one lattice. Each method's own would change its values. There is no dispersion term, spin–orbit coupling, temperature or zero-point expansion of the lattice.", "lab_check": "For modes of heavier atoms, r²SCAN passed a check against 45 measured lines in semiconductors, with none in an oxide. It found no mode for one. Its harmonic values of the rest were 2.0% off on average and 9% at worst, and its changes between defects in one host were 8% off, with the right sign in 269 of the 270 that were over 3%. HSE06 was about 2% off, and PBEsol and RPBE 3 to 4% too low. Over both H and heavier atoms, 45 isotope shifts were 4.6% off. Most of the measured lines were read in abstracts, reviews and tables, and no mode in a gap of the host's bands was among them.", "known_error": "In 95 defects in oxides, nitrides and other crystals with wide gaps, a cell of about twice this size changed local modes by 0.5% on average and 2.6% at most, but for one that relaxed otherwise. A 2×2×2 k-mesh changed those of about 120 defects by 0.2% on average and 3% at most. Harder PAW files at 950 eV changed 115 defects' modes by 0.5% on average and 7% at most. Moving every atom changed three defects' by at most 0.2%. A mode near a band's edge can count as local in one cell and not in another, and one can be missed if it's weakly localised, above all in a gap, or if it lies mostly on a displaced neighbour. Under 1,000 cm⁻¹ HSE06's values, which come from its forces, are now and then rough. ", "definitions": "A local mode here lies outside the perfect crystal's phonon bands (over 1% above their top, or in a gap and 2.5% clear of them), and has at least 30% of its kinetic energy on the light atoms and their neighbours. The defect's other atoms may have modes of their own, which are given apart, and only where they were calculated and lie over 2% above the bands. The point group is that of the atoms within about 3 Å of the defect, to 0.05 Å. Modes that it makes degenerate are given as one, at their mean, since the cell's shape and its k-points can split them, and can lower the point group too. Wavenumbers are harmonic unless they're called anharmonic, and are for each element's commonest isotope. Whether a mode shows in infrared absorption or Raman scattering isn't calculated. A light atom's force constants and own wavenumbers are with every other atom held, along its three principal axes, and aren't lines of a spectrum. Its quartiles are those of the wavenumbers among which its kinetic energy along that axis is shared once all atoms move. Inside the host's bands these are rough, since they rest mostly on the perfect crystal's force constants, and are no sharp lines. A small v is a vacancy.", "structure_in_r²SCAN": {"shape": "One Sc lies 0.43 Å from a 4-fold site of Si, with 6 C at 2.09 to 2.60 Å. One C lies 0.81 Å from a 4-fold site of C, with 1 C at 1.30 Å, 1 Si at 1.75 Å and 1 Sc at 2.16 Å. Those two atoms are 2.16 Å apart. Of the host's other atoms, these have drawn apart: Si–C from 1.89 to 2.79 Å.", "point_group": "Cs", "atoms_Å": {"C#1": "0.000 0.000 0.000", "C#2": "-1.089 -0.648 0.282", "Si#3": "1.239 0.711 1.006", "Sc#4": "-0.664 -0.388 -2.018"}, "largest_force_left_eV/Å": 0.008}, "electrons_in_r²SCAN": {"net_spin_μB": 1, "moments_in_the_atoms'_spheres_μB": {"C#1": 0.12, "C#2": 0.2, "Si#3": 0.05, "Sc#4": 0.1}, "least_gap_within_one_spin_at_the_k_point_eV": 0.99, "energies_of_other_net_spins_above_it_unrelaxed_eV": {"3 μB": 1.78}}, "top_of_the_host's_phonon_bands_in_r²SCAN": "956 cm⁻¹, from the force constants of a perfect cell of 160 sites. Those lack the long-range field of the longest longitudinal optical waves, which may lie higher, or in a gap. Without that field a gap among the optical bands can also close, and a mode in it then isn't listed.", "local_modes": [{"r²SCAN_wavenumber_cm⁻¹": 1674, "degeneracy": 1, "lies": "75% above the host's phonon bands", "motion": "It mainly stretches C#2–C#1.", "shares_of_its_kinetic_energy": {"C#1": 0.54, "C#2": 0.46}, "moves_for_a_longest_of_1": {"C#1": "0.86 0.51 -0.02", "C#2": "-0.77 -0.47 0.19", "Si#3": "-0.04 -0.02 -0.05"}, "changes_of_bonds_with_those_moves": {"C#1–C#2": 1.9, "C#1–Si#3": -0.87, "C#1–Sc#4": 0.34}, "direction_of_C#1's_move": "89° from the c axis", "isotopes_in_r²SCAN": [{"change": "¹³C in place of ¹²C at C#1", "wavenumber_cm⁻¹": 1639, "shift_cm⁻¹": -34.7}, {"change": "¹³C in place of ¹²C at C#2", "wavenumber_cm⁻¹": 1645, "shift_cm⁻¹": -29.5}], "by_method_cm⁻¹": {"r²SCAN": 1674, "HSE06": 1724, "PBEsol": 1602, "RPBE": 1612}, "methods'_range_as_%_of_their_mean": 7.4}], "light_atoms_in_r²SCAN": [{"atom": "C#1", "neighbours_Å": {"C#2": 1.298, "Si#3": 1.747, "Sc#4": 2.159}, "principal_axes": [{"axis": "-0.86 -0.51 -0.08", "force_constant_eV/Å²": 73.2, "own_wavenumber_cm⁻¹": 1288, "quartiles_cm⁻¹": [520, 1670, 1670]}, {"axis": "-0.06 -0.07 1.00", "force_constant_eV/Å²": 16.2, "own_wavenumber_cm⁻¹": 606, "quartiles_cm⁻¹": [250, 460, 870]}, {"axis": "-0.51 0.86 0.03", "force_constant_eV/Å²": 7.33, "own_wavenumber_cm⁻¹": 408, "quartiles_cm⁻¹": [360, 410, 440]}]}], "bonds_by_method_Å": {"C#1–C#2": {"r²SCAN": 1.298, "HSE06": 1.292, "PBEsol": 1.312, "RPBE": 1.312}}, "host_crystal": {"primitive_cell_Å": ["3.0779 0.0000 0.0000", "-1.5390 2.6655 0.0000", "0.0000 0.0000 10.0772"], "supercell_matrices": {"96 sites": [[4, 2, 0], [-2, 2, 0], [1, 2, 1]]}}, "run_times": ["r²SCAN relaxation, force constants and local modes, in VASP, in the small cell (97 atoms): 1,962 s on 16 vCPUs (Intel Xeon).", "HSE06 relaxation and displacements, in VASP, in the small cell (97 atoms): 2,306 s on 32 vCPUs (Intel Xeon).", "PBEsol relaxation and displacements, in VASP, in the small cell (97 atoms): 645 s on 16 vCPUs (Intel Xeon).", "RPBE relaxation and displacements, in VASP, in the small cell (97 atoms): 470 s on 16 vCPUs (Intel Xeon).", "r²SCAN single point at another spin, in VASP, in the small cell (97 atoms): 198 s on 16 vCPUs (AMD EPYC)."]}